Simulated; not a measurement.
{"material": "P4₂/nmc ZrO₂(101) on P2₁/c Ba₂Bi₂O₅(100)", "family": "junctions of semiconductors and insulators", "design": {"substrate": "Ba2Bi2O5", "film": "ZrO2 P4_2/nmc", "fit": 1}, "method": "One abrupt interface between two stoichiometric slabs in vacuum, at 0 K, with the film strained to the substrate. Indices are on the axes of each space group's standard setting. Each crystal was relaxed beforehand in r²SCAN+rVV10 in VASP. The learned potential PET-MAD ranked its faces and endings, and with D3 chose the arrangement, and but for magnetic metals and some other magnets set the film's thinning and inner displacements and each slab's far face, which DFT holds as they are. r²SCAN+rVV10 in our DFT code (PAW, 480 eV, dipole correction) relaxed up to 6 Å on each side of the interface, and the same atoms of each slab alone, for up to three pairs of endings. The values are those of the pair with the highest work of separation less the cost of its two cuts, which is the potential's less what the bare slabs gain in DFT. Band edges are those of the unstrained bulk crystals in HSE06, plus any spin–orbit shift from r²SCAN in VASP, lined up by the atoms' potentials in each slab's middle, and followed to the interface along any field there.", "check_against_measurements": {"summary": "The valence offsets were compared with published measurements on 103 pairs, whatever face was measured, and the conduction offsets on 40, many of them derived from measured gaps. They were 0.91 and 0.93 eV off (root mean square). Half of the valence offsets were within 0.38 eV, but 19 missed by over 1 eV, and the worst by 3.9 eV. Sorted afterwards, those with a face that is said to be made neutral by a partly filled plane, or with a warning of a field, did no better than predicting no change, and those with a gap of over 6 eV were about 1.2 eV off. The work and the dipole are unchecked. About a fifth of the library was added after this comparison: most of its magnets, ordered alloys and semimetals, every crystal of over 24 atoms, and those with Pr, Nd or a noble gas.", "properties": {"valence offset": {"bar": "missed, with a mean error in a change of 0.92 eV, against a bar of 0.35 and 1.76 for predicting no change", "least_change_taken_as_resolved": "0.95 eV"}, "conduction offset": {"bar": "missed, with a mean error in a change of 0.70 eV, against a bar of 0.35 and 1.42 for predicting no change", "least_change_taken_as_resolved": "0.95 eV"}}}, "warnings": ["Nothing tests how far the two crystals would react in time, or whether this interface could be grown. Other faces, endings or oxygen contents can give very different values."], "caution": "Some of these results are doubtful; see the notes after them.", "substrate": {"formula": "Ba2Bi2O5", "space_group": "P2_1/c", "lattice_lengths_A": [7.339, 7.543, 6.07], "face": "(100)", "cells_in_the_ending": 1, "outer_planes_before_relaxing": "O, Bi₂ at 0.9 Å, O₄ at 2.2 Å, Ba₂ at 2.6 Å (the cut goes through a plane of O₂, and leaves it partly filled, with O)", "on_the_relaxed_bare_face": "each element's outermost atom lies at a depth of 0.0 Å for O, 0.4 Å for Bi and 2.2 Å for Ba", "hse06_gap_eV": 2.73, "r2scan_rvv10_gap_without_spin_orbit_coupling_eV": 2.18, "spin_orbit_coupling_included": true, "bare_ionisation_energy_eV": 5.43, "bare_electron_affinity_eV": 2.7}, "film": {"formula": "ZrO2", "space_group": "P4_2/nmc", "lattice_lengths_A": [3.596, 3.596, 5.201], "face": "(101)", "cells_in_the_ending": 1, "outer_planes_before_relaxing": "O₂, Zr₂ at 0.9 Å, O₂ at 1.6 Å, O₂ at 3.1 Å", "on_the_relaxed_bare_face": "each element's outermost atom lies at a depth of 0.0 Å for O and 0.9 Å for Zr", "note": "The lattice lengths are the unstrained crystal's, and the bare levels the strained film's.", "hse06_gap_eV": 5.69, "r2scan_rvv10_gap_without_spin_orbit_coupling_eV": 4.58, "spin_orbit_coupling_included": true, "bare_ionisation_energy_eV": 8.23, "bare_electron_affinity_eV": 2.54}, "fit": "2 cells of ZrO₂(101) on 1 of Ba₂Bi₂O₅(100), with [10-1] along [001], in 45.8 Å² and 138 atoms; the film is strained by +4.9% and −4.0% in the plane and +0.0% along its normal", "values": {"valence_offset_eV": -1.57, "conduction_offset_eV": 1.39, "work_of_separation_J_per_m2": 1.06, "shortest_distance_across_A": 2.0, "interface_dipole_eV": 1.24, "alignment": "straddling (type I), with the lower conduction edge in Ba₂Bi₂O₅ and the higher valence edge in Ba₂Bi₂O₅"}, "standard_errors": {}, "definitions": {"valence_offset_eV": "The film's valence edge less the substrate's.", "conduction_offset_eV": "The film's conduction edge less the substrate's.", "work_of_separation_J_per_m2": "The energy to part the interface into two relaxed slabs, with the film still strained.", "shortest_distance_across_A": "The shortest distance between an atom of the substrate and one of the film.", "interface_dipole_eV": "How far joining raises the film's levels against the substrate's, from where a common vacuum level puts them."}, "search": ["the learned potential PET-MAD, with D3's dispersion, relaxed 32 placings, and has a work of separation of 1.05 J/m² for this one", "Ba₂Bi₂O₅ ends, before relaxing and in one cell of its face, in O, Bi₂ at 0.9 Å, O₄ at 2.2 Å, Ba₂ at 2.6 Å (the cut goes through a plane of O₂, and leaves it partly filled, with O)", "ZrO₂ ends, before relaxing and in one cell of its face, in O₂, Zr₂ at 0.9 Å, O₂ at 1.6 Å, O₂ at 3.1 Å"], "other_endings": [], "bonding": "shortest distance across 2.00 Å (Zr–O, the film's atom first); contacts within 1.17 times their covalent radii and 0.7 Å of both atoms' shortest: Zr–O 2.2 per nm² at 2.00 Å, Zr–Bi 4.4 per nm² at 3.51–3.56 Å", "structure": {"cell_A": [[6.07, 0.0, 0.0], [0.0, 7.543, 0.0], [0.0, 0.0, 56.0]], "symbols": "O Bi Bi O O O O Ba Ba Ba Ba O O O O Bi Bi O O Bi Bi O O O O Ba Ba Ba Ba O O O O Bi Bi O O Bi Bi O O O O Ba Ba Ba Ba O O O O Bi Bi O O O Zr Zr O O O O Zr Zr O O O O Zr Zr O O O O Zr Zr O O O O Zr Zr O O O O Zr Zr O O O O Zr Zr O O O O Zr Zr O O O O Zr Zr O O O O Zr Zr O O O O Zr Zr O O O O Zr Zr O O O O Zr Zr O O O O Zr Zr O O", "substrate_atoms": 54, "positions_from_the_learned_potential_A": [[1.8, 7.07, 7.04], [0.98, 4.94, 7.6], [3.83, 6.72, 7.44], [3.89, 0.67, 8.86], [0.86, 3.2, 8.88], [2.83, 5.27, 8.71], [5.75, 5.82, 8.96], [1.1, 0.7, 9.23], [4.25, 3.17, 9.37], [4.25, 6.97, 11.18], [1.2, 4.37, 11.22], [2.71, 2.03, 11.64], [5.73, 1.79, 11.6], [1.42, 6.91, 11.59], [4.4, 4.45, 11.64], [4.55, 2.85, 12.95], [1.51, 0.92, 12.95], [3.37, 0.0, 13.87], [0.33, 3.77, 13.87], [2.19, 4.69, 14.78], [5.22, 6.62, 14.78], [5.34, 0.66, 16.11], [2.3, 3.11, 16.11], [4.02, 5.54, 16.13], [0.98, 5.77, 16.13], [2.5, 0.58, 16.51], [5.53, 3.19, 16.51], [5.59, 6.96, 18.44], [2.56, 4.35, 18.44], [4.07, 2.0, 18.82], [1.03, 1.77, 18.82], [2.75, 6.88, 18.84], [5.78, 4.44, 18.84], [5.9, 2.85, 20.16], [2.87, 0.92, 20.16], [4.72, 0.0, 21.08], [1.68, 3.77, 21.08], [3.54, 4.69, 22.0], [0.5, 6.62, 22.0], [0.64, 0.64, 23.35], [3.64, 3.13, 23.35], [5.37, 5.55, 23.33], [2.33, 5.79, 23.31], [3.83, 0.58, 23.7], [0.79, 3.2, 23.71], [0.79, 6.99, 25.7], [3.86, 4.4, 25.71], [5.35, 1.99, 26.0], [2.27, 1.7, 26.07], [4.05, 6.9, 26.03], [1.1, 4.48, 26.0], [1.02, 2.94, 27.39], [3.93, 1.04, 27.29], [3.12, 3.38, 28.14], [2.02, 3.01, 48.96], [4.7, 1.59, 48.66], [0.69, 1.78, 47.96], [3.77, 3.49, 48.06], [6.02, 3.56, 47.38], [2.5, 1.21, 47.11], [3.9, 3.14, 46.03], [0.42, 1.65, 45.7], [2.59, 1.63, 45.1], [5.7, 3.57, 45.11], [1.8, 3.46, 44.51], [4.41, 1.36, 44.22], [5.72, 3.38, 43.04], [2.29, 1.5, 42.76], [4.49, 1.5, 42.17], [1.51, 3.38, 42.14], [3.7, 3.38, 41.56], [0.27, 1.5, 41.28], [1.62, 3.38, 40.08], [4.25, 1.5, 39.8], [0.38, 1.5, 39.21], [3.48, 3.38, 39.19], [5.67, 3.38, 38.61], [2.24, 1.5, 38.32], [3.58, 3.38, 37.12], [0.15, 1.5, 36.84], [2.34, 1.5, 36.25], [5.44, 3.38, 36.23], [1.56, 3.38, 35.65], [4.2, 1.5, 35.36], [5.51, 3.49, 34.2], [2.0, 1.45, 33.91], [4.17, 1.51, 33.31], [1.26, 3.34, 33.17], [3.4, 3.35, 32.82], [5.98, 1.7, 32.44], [1.51, 3.02, 31.08], [3.96, 1.58, 30.71], [0.09, 1.48, 30.42], [3.28, 3.55, 30.13], [5.43, 3.53, 29.72], [1.69, 0.88, 29.21], [2.02, 6.78, 48.96], [4.7, 5.36, 48.66], [0.69, 5.55, 47.96], [3.77, 7.26, 48.06], [6.02, 7.33, 47.38], [2.5, 4.98, 47.11], [3.9, 6.92, 46.03], [0.42, 5.42, 45.7], [2.59, 5.4, 45.1], [5.7, 7.35, 45.11], [1.8, 7.23, 44.51], [4.41, 5.13, 44.22], [5.72, 7.15, 43.04], [2.29, 5.27, 42.76], [4.49, 5.27, 42.17], [1.51, 7.16, 42.14], [3.7, 7.15, 41.56], [0.27, 5.27, 41.28], [1.62, 7.15, 40.08], [4.25, 5.27, 39.8], [0.38, 5.27, 39.21], [3.48, 7.16, 39.19], [5.67, 7.15, 38.61], [2.24, 5.27, 38.32], [3.58, 7.15, 37.12], [0.15, 5.27, 36.84], [2.34, 5.27, 36.25], [5.44, 7.16, 36.23], [1.56, 7.15, 35.65], [4.2, 5.27, 35.36], [5.47, 7.1, 34.12], [2.1, 5.29, 33.88], [4.28, 5.18, 33.3], [1.29, 7.1, 33.38], [3.42, 7.23, 32.57], [0.09, 5.08, 32.35], [1.09, 7.26, 31.36], [3.91, 5.28, 31.07], [0.04, 5.43, 30.34], [3.02, 7.18, 30.4], [5.1, 7.09, 29.62], [1.88, 5.46, 29.54]], "relaxed_positions_A": [[1.8, 7.07, 7.04], [0.98, 4.94, 7.6], [3.83, 6.72, 7.44], [3.89, 0.67, 8.86], [0.86, 3.2, 8.88], [2.83, 5.27, 8.71], [5.75, 5.82, 8.96], [1.1, 0.7, 9.23], [4.25, 3.17, 9.37], [4.25, 6.97, 11.18], [1.2, 4.37, 11.22], [2.71, 2.03, 11.64], [5.73, 1.79, 11.6], [1.42, 6.91, 11.59], [4.4, 4.45, 11.64], [4.55, 2.85, 12.95], [1.51, 0.92, 12.95], [3.37, 0.0, 13.87], [0.33, 3.77, 13.87], [2.19, 4.69, 14.78], [5.22, 6.62, 14.78], [5.34, 0.66, 16.11], [2.3, 3.11, 16.11], [4.02, 5.54, 16.13], [0.98, 5.77, 16.13], [2.5, 0.58, 16.51], [5.53, 3.19, 16.51], [5.59, 6.96, 18.44], [2.56, 4.35, 18.44], [4.07, 2.0, 18.82], [1.03, 1.77, 18.82], [2.75, 6.88, 18.84], [5.78, 4.44, 18.84], [5.9, 2.85, 20.16], [2.87, 0.92, 20.16], [4.72, 0.0, 21.08], [1.68, 3.77, 21.08], [3.54, 4.69, 22.0], [0.5, 6.62, 22.0], [0.64, 0.65, 23.33], [3.65, 3.13, 23.34], [5.37, 5.56, 23.34], [2.33, 5.78, 23.31], [3.83, 0.59, 23.68], [0.78, 3.2, 23.71], [0.81, 6.98, 25.67], [3.87, 4.42, 25.69], [5.35, 2.01, 25.98], [2.28, 1.71, 26.06], [4.07, 6.92, 26.03], [1.11, 4.48, 25.99], [1.03, 2.94, 27.37], [3.95, 1.07, 27.28], [3.13, 3.37, 28.13], [2.03, 2.99, 48.95], [4.71, 1.57, 48.66], [0.7, 1.76, 47.95], [3.78, 3.47, 48.05], [6.03, 3.54, 47.37], [2.51, 1.19, 47.11], [3.91, 3.13, 46.02], [0.42, 1.64, 45.7], [2.59, 1.61, 45.1], [5.71, 3.56, 45.11], [1.81, 3.45, 44.51], [4.42, 1.34, 44.22], [5.73, 3.36, 43.03], [2.3, 1.48, 42.75], [4.5, 1.48, 42.17], [1.52, 3.37, 42.14], [3.71, 3.37, 41.56], [0.28, 1.49, 41.27], [1.63, 3.36, 40.07], [4.26, 1.48, 39.8], [0.39, 1.48, 39.21], [3.48, 3.37, 39.18], [5.67, 3.37, 38.6], [2.25, 1.49, 38.31], [3.59, 3.36, 37.12], [0.15, 1.48, 36.84], [2.35, 1.48, 36.25], [5.45, 3.37, 36.22], [1.57, 3.37, 35.64], [4.21, 1.49, 35.36], [5.51, 3.46, 34.19], [2.02, 1.44, 33.91], [4.18, 1.5, 33.3], [1.27, 3.33, 33.17], [3.41, 3.35, 32.82], [6.0, 1.67, 32.44], [1.52, 3.02, 31.09], [3.96, 1.56, 30.75], [0.1, 1.48, 30.42], [3.29, 3.53, 30.12], [5.43, 3.5, 29.73], [1.71, 0.88, 29.21], [2.03, 6.76, 48.95], [4.71, 5.34, 48.66], [0.7, 5.53, 47.95], [3.78, 7.24, 48.05], [6.03, 7.31, 47.37], [2.51, 4.96, 47.11], [3.91, 6.9, 46.02], [0.42, 5.41, 45.7], [2.59, 5.38, 45.1], [5.71, 7.33, 45.11], [1.81, 7.22, 44.51], [4.42, 5.12, 44.22], [5.73, 7.14, 43.03], [2.3, 5.26, 42.75], [4.5, 5.25, 42.17], [1.52, 7.14, 42.14], [3.71, 7.14, 41.56], [0.28, 5.26, 41.27], [1.63, 7.14, 40.07], [4.26, 5.26, 39.8], [0.39, 5.25, 39.21], [3.48, 7.14, 39.18], [5.67, 7.14, 38.6], [2.25, 5.26, 38.31], [3.59, 7.14, 37.12], [0.15, 5.26, 36.84], [2.35, 5.25, 36.25], [5.45, 7.14, 36.22], [1.57, 7.14, 35.64], [4.21, 5.26, 35.36], [5.47, 7.09, 34.12], [2.1, 5.27, 33.89], [4.28, 5.18, 33.3], [1.3, 7.09, 33.38], [3.42, 7.2, 32.58], [0.1, 5.07, 32.35], [1.1, 7.24, 31.35], [3.92, 5.26, 31.05], [0.05, 5.42, 30.34], [3.02, 7.17, 30.4], [5.11, 7.07, 29.62], [1.89, 5.45, 29.54]], "largest_force_eV_per_A": 0.011}, "notes_on_the_results": {"warnings": ["Ba₂Bi₂O₅'s bare levels, and so the dipole, are those of its partly filled plane, and may be far from a real surface's. So may the line-up, where the crystals hardly bond."]}, "run_times": ["structure search with the learned potential PET-MAD and D3 (138 atoms): 434 s on 16 vCPUs (Intel Xeon).", "r²SCAN+rVV10 potentials and edges of a bulk crystal in our DFT code, 2 runs (6 to 18 atoms): 4 to 12 s each on 16 vCPUs (AMD EPYC, Intel Xeon).", "HSE06 band edges of a bulk crystal in our DFT code (18 atoms): 12 s on 60 vCPUs (AMD EPYC).", "HSE06 band edges of a bulk crystal in our DFT code (6 atoms): 6 s on 16 vCPUs (AMD EPYC).", "r²SCAN+rVV10 relaxation of a slab in our DFT code, 3 runs (54 to 138 atoms): 35 to 270 s each on 16 vCPUs (AMD EPYC).", "r²SCAN+rVV10 single point of a slab in our DFT code, 3 runs (54 to 138 atoms): 40 to 163 s each on 16 vCPUs (AMD EPYC, Intel Xeon)."]}